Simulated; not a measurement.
{"series": "Pairs of Mg on a site of B with a defect on a site of N in zinc-blende BN, at the charge +1", "what_changes": "the partner", "about": "These values are gathered from the members' own records, and the series may have further members that aren't given here. A pair of members is compared in the methods that have both. The methods disagree on it if two put it in opposite orders, each by more than any stated margin, and it's otherwise too close to tell if one is within that margin. Signs are counted likewise. A percentage is null where the mean size is within the margin. Agreement between methods doesn't show that they're right.", "quantities": [{"quantity": "the relaxation volume with the Fermi level tied to the conduction band's edge, in Å³", "methods_and_checks": ["Plane-wave PAW DFT, from supercells' stresses, with each method on its own lattice. Against measurements, and as a share of their mean size, HSE06 missed the volumes of 12 dopants in Si, Ge, GaAs and diamond by 20% on average, the pressure shifts of 16 levels in Si, Ge, GaAs and InP by 19%, and the traceless dipoles of 6 defects in Si and diamond by 26%, with every clear sign right. Most of those levels' shifts are largely the band's own. No other host was checked, and so no oxide or nitride."], "members": [{"member": "C on a site of N", "HSE06": 12.2, "DD-r²SCAN": 12.3, "r²SCAN": 12.4}, {"member": "a vacancy of N", "HSE06": 8.2, "DD-r²SCAN": 8.2, "r²SCAN": 8.2}], "agreement": {"margin": 0.7, "all methods": {"on_each_member's_sign": {"agree": 2, "disagree": 0}, "on_each_pair's_order": {"agree": 1, "disagree": 0}}, "DD-r²SCAN against HSE06": {"on_each_member's_sign": {"agree": 2, "disagree": 0}, "on_each_pair's_order": {"agree": 1, "disagree": 0}, "mean_difference": 0.05, "mean_absolute_difference_as_percent_of_the_mean_size": 0.5, "mean_absolute_difference_in_changes_between_members_as_percent_of_their_mean_size": 2.5}, "r²SCAN against HSE06": {"on_each_member's_sign": {"agree": 2, "disagree": 0}, "on_each_pair's_order": {"agree": 1, "disagree": 0}, "mean_difference": 0.1, "mean_absolute_difference_as_percent_of_the_mean_size": 1.0, "mean_absolute_difference_in_changes_between_members_as_percent_of_their_mean_size": 5.0}}}]}